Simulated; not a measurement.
{"series": "Wet etching by HF₂⁻, with 2 further water molecules: Si–NH₂, with NH₂ or OH on the centre", "what_changes": "the number of OH groups on the centre", "about": "These values are gathered from the members' own records, and the series may have further members that aren't given here. A pair of members is compared in the methods that have both. The methods disagree on it if two put it in opposite orders, each by more than any stated margin, and it's otherwise too close to tell if one is within that margin. Signs are counted likewise. A percentage is null where the mean size is within the margin. Agreement between methods doesn't show that they're right.", "quantities": [{"quantity": "the free-energy barrier at 25 °C, in kJ/mol, as the largest rise from the separate reactants, their complex or an intermediate", "methods_and_checks": ["Each cluster is a free molecule, whose name gives the bond that breaks after a dash, or as atoms 1 and 2 of its SMILES, and one step's rate isn't a film's etch rate. The functionals' values are def2-TZVPD single points by PySCF 2.15.1, in SMD water unless another continuum is named, on B3LYP-D4's structures, which a learned potential proposed, and with B3LYP-D4's vibrations. Any CCSD(T) is Psi4 1.11's DLPNO, with MP2's correction to the basis limit and ωB97M-V's solvation. The separate reactants are the cluster alone, and the etchant with its waters, each at 1 mol/L but for water, which is pure. Every method's barrier is along the path whose top is the lowest found by ωB97M-V, though it may start from a minimum beside that path, and every method's highest free energy is on that same path, which needn't be the lowest by the other methods. These calculations missed their check against measurements. ωB97M-V's barriers are 13 kJ/mol (17%) off on average for molecules in water, and order 49 of 53 clearly different pairs rightly, but its differences are about as far off as the measured ones are large. Against films' etch rates it's 27 kJ/mol (30%) off for Si, Ge and their compounds, and 44 (54%) too low for metals' oxides. It orders only 24 of 35 clear pairs of films rightly, and wrongly makes nitride faster than silica in dilute HF, and Ge slower than Si in H₂O₂."], "members": [{"member": "Si(NH₂)₃–NH₂", "note": "Associative.", "ωB97M-V": 51.8, "PBE0-D3(BJ)": 55.9, "r²SCAN-D4": 45.4, "LC-ωPBE-D3(BJ)": 54.0, "CCSD(T)": 59.6, "ωB97M-V in C-PCM": 62.7}, {"member": "Si(OH)₃–NH₂", "note": "Associative.", "ωB97M-V": 48.8, "PBE0-D3(BJ)": 48.4, "r²SCAN-D4": 35.1, "LC-ωPBE-D3(BJ)": 52.2, "CCSD(T)": 58.0, "ωB97M-V in C-PCM": 54.1}], "agreement": {"margin": 4.0, "all methods": {"on_each_member's_sign": {"agree": 2, "disagree": 0}, "on_each_pair's_order": {"agree": 0, "disagree": 0, "too_close_to_tell": 1}}, "PBE0-D3(BJ) against ωB97M-V": {"on_each_member's_sign": {"agree": 2, "disagree": 0}, "on_each_pair's_order": {"agree": 0, "disagree": 0, "too_close_to_tell": 1}, "mean_difference": 1.85, "mean_absolute_difference_as_percent_of_the_mean_size": 4.5, "mean_absolute_difference_in_changes_between_members_as_percent_of_their_mean_size": null}, "r²SCAN-D4 against ωB97M-V": {"on_each_member's_sign": {"agree": 2, "disagree": 0}, "on_each_pair's_order": {"agree": 0, "disagree": 0, "too_close_to_tell": 1}, "mean_difference": -10.0, "mean_absolute_difference_as_percent_of_the_mean_size": 20.0, "mean_absolute_difference_in_changes_between_members_as_percent_of_their_mean_size": null}, "LC-ωPBE-D3(BJ) against ωB97M-V": {"on_each_member's_sign": {"agree": 2, "disagree": 0}, "on_each_pair's_order": {"agree": 0, "disagree": 0, "too_close_to_tell": 1}, "mean_difference": 2.8, "mean_absolute_difference_as_percent_of_the_mean_size": 5.6, "mean_absolute_difference_in_changes_between_members_as_percent_of_their_mean_size": null}, "CCSD(T) against ωB97M-V": {"on_each_member's_sign": {"agree": 2, "disagree": 0}, "on_each_pair's_order": {"agree": 0, "disagree": 0, "too_close_to_tell": 1}, "mean_difference": 8.5, "mean_absolute_difference_as_percent_of_the_mean_size": 16.9, "mean_absolute_difference_in_changes_between_members_as_percent_of_their_mean_size": null}, "ωB97M-V in C-PCM against ωB97M-V": {"on_each_member's_sign": {"agree": 2, "disagree": 0}, "on_each_pair's_order": {"agree": 0, "disagree": 0, "too_close_to_tell": 1}, "mean_difference": 8.1, "mean_absolute_difference_as_percent_of_the_mean_size": 16.1, "mean_absolute_difference_in_changes_between_members_as_percent_of_their_mean_size": null}}}, {"quantity": "the path's highest free energy above the separate reactants at 25 °C, in kJ/mol", "methods_and_checks": ["Each cluster is a free molecule, whose name gives the bond that breaks after a dash, or as atoms 1 and 2 of its SMILES, and one step's rate isn't a film's etch rate. The functionals' values are def2-TZVPD single points by PySCF 2.15.1, in SMD water unless another continuum is named, on B3LYP-D4's structures, which a learned potential proposed, and with B3LYP-D4's vibrations. Any CCSD(T) is Psi4 1.11's DLPNO, with MP2's correction to the basis limit and ωB97M-V's solvation. The separate reactants are the cluster alone, and the etchant with its waters, each at 1 mol/L but for water, which is pure. Every method's barrier is along the path whose top is the lowest found by ωB97M-V, though it may start from a minimum beside that path, and every method's highest free energy is on that same path, which needn't be the lowest by the other methods. These calculations missed their check against measurements. ωB97M-V's barriers are 13 kJ/mol (17%) off on average for molecules in water, and order 49 of 53 clearly different pairs rightly, but its differences are about as far off as the measured ones are large. Against films' etch rates it's 27 kJ/mol (30%) off for Si, Ge and their compounds, and 44 (54%) too low for metals' oxides. It orders only 24 of 35 clear pairs of films rightly, and wrongly makes nitride faster than silica in dilute HF, and Ge slower than Si in H₂O₂."], "members": [{"member": "Si(NH₂)₃–NH₂", "ωB97M-V": 51.8, "PBE0-D3(BJ)": 55.9, "r²SCAN-D4": 45.4, "LC-ωPBE-D3(BJ)": 54.0, "CCSD(T)": 59.6, "ωB97M-V in C-PCM": 62.7}, {"member": "Si(OH)₃–NH₂", "ωB97M-V": 48.8, "PBE0-D3(BJ)": 48.4, "r²SCAN-D4": 35.1, "LC-ωPBE-D3(BJ)": 52.2, "CCSD(T)": 58.0, "ωB97M-V in C-PCM": 54.1}], "agreement": {"margin": 4.0, "all methods": {"on_each_member's_sign": {"agree": 2, "disagree": 0}, "on_each_pair's_order": {"agree": 0, "disagree": 0, "too_close_to_tell": 1}}, "PBE0-D3(BJ) against ωB97M-V": {"on_each_member's_sign": {"agree": 2, "disagree": 0}, "on_each_pair's_order": {"agree": 0, "disagree": 0, "too_close_to_tell": 1}, "mean_difference": 1.85, "mean_absolute_difference_as_percent_of_the_mean_size": 4.5, "mean_absolute_difference_in_changes_between_members_as_percent_of_their_mean_size": null}, "r²SCAN-D4 against ωB97M-V": {"on_each_member's_sign": {"agree": 2, "disagree": 0}, "on_each_pair's_order": {"agree": 0, "disagree": 0, "too_close_to_tell": 1}, "mean_difference": -10.0, "mean_absolute_difference_as_percent_of_the_mean_size": 20.0, "mean_absolute_difference_in_changes_between_members_as_percent_of_their_mean_size": null}, "LC-ωPBE-D3(BJ) against ωB97M-V": {"on_each_member's_sign": {"agree": 2, "disagree": 0}, "on_each_pair's_order": {"agree": 0, "disagree": 0, "too_close_to_tell": 1}, "mean_difference": 2.8, "mean_absolute_difference_as_percent_of_the_mean_size": 5.6, "mean_absolute_difference_in_changes_between_members_as_percent_of_their_mean_size": null}, "CCSD(T) against ωB97M-V": {"on_each_member's_sign": {"agree": 2, "disagree": 0}, "on_each_pair's_order": {"agree": 0, "disagree": 0, "too_close_to_tell": 1}, "mean_difference": 8.5, "mean_absolute_difference_as_percent_of_the_mean_size": 16.9, "mean_absolute_difference_in_changes_between_members_as_percent_of_their_mean_size": null}, "ωB97M-V in C-PCM against ωB97M-V": {"on_each_member's_sign": {"agree": 2, "disagree": 0}, "on_each_pair's_order": {"agree": 0, "disagree": 0, "too_close_to_tell": 1}, "mean_difference": 8.1, "mean_absolute_difference_as_percent_of_the_mean_size": 16.1, "mean_absolute_difference_in_changes_between_members_as_percent_of_their_mean_size": null}}}]}